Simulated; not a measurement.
{"formula": "CaCuSn2", "space_group": "Cmcm", "property": "Bader charges", "method": {"name": "r²SCAN, with Bader's analysis of the density", "program": "our DFT code", "known_error": "In our tests on over 100 crystals, our DFT code's and VASP's mean charges of an element differed by 0.01 e in the median, and by about 0.3 e at most, in perchlorates, where our DFT code's match a calculation with all the electrons."}, "notes": ["Sites are numbered by element in the order of the structure's list, and are given only where an element's atoms differ by 0.05 e or more.", "A Bader charge is not an oxidation state: in a salt it's usually smaller, and in an alloy it also counts how the atoms share the space.", "Our own script averages the atoms' charges, and gives any maximum of the density on a bond between two like atoms of a non-metal or metalloid to those atoms.", "Electrons between the atoms, as in an electride, count as an atom's unless the density has a maximum there.", "The values leave out spin–orbit coupling."], "structure": {"cell": {"a": 4.463, "b": 19.373, "c": 4.434}, "sites": [["Ca", "4c", 0, 0.108, 0.25], ["Cu", "4c", 0, 0.3269, 0.25], ["Sn", "4c", 0, 0.4565, 0.25], ["Sn", "4c", 0, 0.7497, 0.25]], "relaxed_in": "r²SCAN", "starting_structure": "a guess, made by putting other elements into another crystal's structure, and relaxing or resizing it with learned potentials"}, "values": {"mean_charges_e": {"Ca": 1.42, "Cu": -0.46, "Sn": -0.48}, "charges_of_unlike_sites_e": {"Sn1": -0.74, "Sn2": -0.22}, "mean_basin_volumes_Å3": {"Ca": 15.6, "Cu": 18.6, "Sn": 30.9}}, "ground_state": {"method": "r²SCAN", "program": "our DFT code", "energy_above_hull_meV_per_atom": 19, "magnetic_order": "none"}, "run_times": {"this_property": ["Our DFT code, r²SCAN single point with Bader charges (8 atoms, 560 k-points): 33 s on 4 vCPUs (AMD EPYC)."]}}